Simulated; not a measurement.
{"formula": "Ti10Sn6B", "space_group": "P-31m", "property": "magnetic ground state among collinear orders", "method": {"name": "r²SCAN", "program": "dft", "known_error": "On metals with no moment on V to Ni or in an f shell in our tests, it told rightly whether a magnet has a net moment or is an antiferromagnet in 4 of 7, gave moments to 7 of 18 that have no magnetic order, and made weak magnets' moments several times too large. Its competing phases and elements may have used any of our builds. Put on one zero, their energies agreed within 0.13 meV per atom in nine of ten, but about one magnetic run in fifty ended in another state."}, "notes": ["The moments are spins alone, and a site's is that within a sphere whose radius is about 0.4 of its atom's shortest bond.", "A label such as Ti2 counts that element's sites, in the structure's order.", "The values with spin–orbit coupling rest on a further run, with no atom moved and the spins started along c. All the others leave it out."], "caution": "Some of these results are doubtful; see the notes after them.", "structure": {"cell": {"a": 8.039, "c": 5.466}, "sites": [["Ti", "2c", "1/3", "2/3", 0], ["Ti", "2d", "1/3", "2/3", 0.5], ["Ti", "6k", 0.2316, 0, 0.2392], ["Sn", "6k", 0.3965, 0, 0.7478], ["B", "1a", 0, 0, 0]], "relaxed_in": "r²SCAN", "starting_structure": "a guess, made by putting other elements into another crystal's structure, and relaxing or resizing it with learned potentials"}, "values": {"magnetic_order": "antiferromagnetic", "kind_of_order_is_decided_in_this_method": true, "net_moment_μB_per_formula_unit": 0.0, "site_moments_μB": {"Ti2": [0.39, -0.39], "Ti3": [0.08, -0.08]}, "with_spin_orbit": {"sizes_of_spin_moments_μB": {"Ti": {"from": 0.0, "to": 0.43}}}, "without_it_on_the_same_k_points": {"sizes_of_spin_moments_μB": {"Ti": {"from": 0.0, "to": 0.43}}}, "list_of_orders": [{"order": "the ground state's order (spins opposed in none of the Ti2–Ti2 pairs at 4.64 Å and all at 5.46 Å)", "energy_meV_per_magnetic_atom": -4.3}, {"order": "spins opposed in 2/3 of the Ti2–Ti2 pairs at 4.64 Å and all at 5.46 Å", "energy_meV_per_magnetic_atom": -3.7}, {"order": "no moments", "energy_meV_per_magnetic_atom": 0}]}, "ground_state": {"method": "r²SCAN", "program": "dft", "energy_above_hull_meV_per_atom": 0}, "notes_on_the_results": {"notes": ["By their coarse meshes of k-points, the list's energies can be several meV off.", "Spins are parallel out to 4.64 Å, and opposed in all of the Ti2–Ti2 pairs at 5.47 Å and in all at 7.17 Å. The spins form alternating (001) layers, 5.5 Å apart. Only some starts reach its moments, and DFT often gives such a metal moments that the real one lacks, so this one's may not be real.", "This is the lowest state found from 11 collinear starts. The list's distances and energies, per magnetic atom, are from rougher runs with fewer k-points, on the structure relaxed from parallel spins. With the two compared states relaxed and with the full k-points, this state lies 5.1 meV per magnetic atom below the state without moments. The atoms that count as magnetic here are 1/5 of the Ti."]}}